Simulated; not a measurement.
{"material": "R-3c NaNO₃(10-11) on Pbca HfO₂(011)", "family": "junctions of semiconductors and insulators", "design": {"substrate": "HfO2 Pbca", "film": "NaNO3", "fit": 1}, "method": "One abrupt interface between two stoichiometric slabs in vacuum, at 0 K, with the film strained to the substrate. Indices are on the axes of each space group's standard setting. Each crystal was relaxed beforehand in r²SCAN+rVV10 in VASP. The learned potential PET-MAD ranked its faces and endings, and with D3 chose the arrangement, and but for magnetic metals and some other magnets set the film's thinning and inner displacements and each slab's far face, which DFT holds as they are. r²SCAN+rVV10 in our DFT code (PAW, 480 eV, dipole correction) relaxed up to 6 Å on each side of the interface, and the same atoms of each slab alone, for up to three pairs of endings. The values are those of the pair with the highest work of separation less the cost of its two cuts, which is the potential's less what the bare slabs gain in DFT. Band edges are those of the unstrained bulk crystals in HSE06, plus any spin–orbit shift from r²SCAN in VASP, lined up by the atoms' potentials in each slab's middle, and followed to the interface along any field there.", "check_against_measurements": {"summary": "The valence offsets were compared with published measurements on 103 pairs, whatever face was measured, and the conduction offsets on 40, many of them derived from measured gaps. They were 0.91 and 0.93 eV off (root mean square). Half of the valence offsets were within 0.38 eV, but 19 missed by over 1 eV, and the worst by 3.9 eV. Sorted afterwards, those with a face that is said to be made neutral by a partly filled plane, or with a warning of a field, did no better than predicting no change, and those with a gap of over 6 eV were about 1.2 eV off. The work and the dipole are unchecked. About a fifth of the library was added after this comparison: most of its magnets, ordered alloys and semimetals, every crystal of over 24 atoms, and those with Pr, Nd or a noble gas.", "properties": {"valence offset": {"bar": "missed, with a mean error in a change of 0.92 eV, against a bar of 0.35 and 1.76 for predicting no change", "least_change_taken_as_resolved": "0.95 eV"}, "conduction offset": {"bar": "missed, with a mean error in a change of 0.70 eV, against a bar of 0.35 and 1.42 for predicting no change", "least_change_taken_as_resolved": "0.95 eV"}}}, "known_limit": "Our DFT code often warns that a k-mesh, which is shifted off Γ, lacks the crystal's symmetry. For 107 bulk crystals with that warning, the HSE06 gaps were within 0.1 eV of VASP's. Its effect on the slabs is untested.", "warnings": ["Nothing tests how far the two crystals would react in time, or whether this interface could be grown. Other faces, endings or oxygen contents can give very different values."], "caution": "Some of these results are doubtful; see the notes after them.", "substrate": {"formula": "HfO2", "space_group": "Pbca", "lattice_lengths_A": [5.037, 9.968, 5.214], "face": "(011)", "cells_in_the_ending": 1, "outer_planes_before_relaxing": "HfO, HfO₂ at 0.4 Å, O₃ at 0.8 Å, HfO at 1.2 Å", "on_the_relaxed_bare_face": "each element's outermost atom lies at a depth of 0.0 Å for O and 0.7 Å for Hf", "hse06_gap_eV": 6.01, "r2scan_rvv10_gap_without_spin_orbit_coupling_eV": 4.88, "spin_orbit_coupling_included": true, "bare_ionisation_energy_eV": 7.66, "bare_electron_affinity_eV": 1.66}, "film": {"formula": "NaNO3", "space_group": "R-3c", "lattice_lengths_A": [5.034, 5.034, 15.959], "face": "(10-11)", "cells_in_the_ending": 2, "outer_planes_before_relaxing": "NaO₂, N₂O₂ at 1.1 Å, Na₂O₄ at 2.1 Å", "on_the_relaxed_bare_face": "each element's outermost atom lies at a depth of 0.0 Å for Na, 0.0 Å for O and 0.8 Å for N", "note": "The lattice lengths are the unstrained crystal's, and the bare levels the strained film's.", "hse06_gap_eV": 5.13, "r2scan_rvv10_gap_without_spin_orbit_coupling_eV": 3.61, "spin_orbit_coupling_included": false, "bare_ionisation_energy_eV": 7.57, "bare_electron_affinity_eV": 2.44}, "fit": "2 cells of NaNO₃(10-11) on 1 of HfO₂(011), with [1-210] along [100], in 56.7 Å² and 186 atoms; the film is strained by +2.0% and +0.1% in the plane and +0.3% along its normal", "values": {"valence_offset_eV": -0.55, "conduction_offset_eV": -1.43, "work_of_separation_J_per_m2": 1.12, "shortest_distance_across_A": 2.21, "interface_dipole_eV": -0.64, "alignment": "staggered (type II), with the lower conduction edge in NaNO₃ and the higher valence edge in HfO₂"}, "standard_errors": {}, "definitions": {"valence_offset_eV": "The film's valence edge less the substrate's.", "conduction_offset_eV": "The film's conduction edge less the substrate's.", "work_of_separation_J_per_m2": "The energy to part the interface into two relaxed slabs, with the film still strained.", "shortest_distance_across_A": "The shortest distance between an atom of the substrate and one of the film.", "interface_dipole_eV": "How far joining raises the film's levels against the substrate's, from where a common vacuum level puts them."}, "search": ["the learned potential PET-MAD, with D3's dispersion, relaxed 32 placings, and has a work of separation of 1.17 J/m² for this one", "HfO₂ ends, before relaxing and in one cell of its face, in HfO, HfO₂ at 0.4 Å, O₃ at 0.8 Å, HfO at 1.2 Å", "NaNO₃(10-11) is made neutral by a partly filled outer plane, and ends, before relaxing and in 2 cells of its face, in NaO₂, N₂O₂ at 1.1 Å, Na₂O₄ at 2.1 Å"], "other_endings": [], "bonding": "shortest distance across 2.21 Å (Na–O, the film's atom first); contacts within 1.17 times their covalent radii and 0.7 Å of both atoms' shortest: Na–O 8.8 per nm² at 2.21–2.57 Å, O–Hf 7.1 per nm² at 2.32–2.42 Å, N–Hf 3.5 per nm² at 2.77–2.79 Å", "structure": {"cell_A": [[5.037, 0.0, 0.0], [0.0, 11.249, 0.0], [0.0, 0.0, 51.2]], "symbols": "Hf O Hf O O O O O O Hf O Hf Hf O Hf O O O O O O Hf O Hf Hf O Hf O O O O O O Hf O Hf Hf O Hf O O O O O O Hf O Hf Hf O Hf O O O O O O Hf O Hf Hf O Hf O O O O O O Hf O Hf Hf O Hf O O O O O O Hf O Hf Hf O Hf O O O O O O Hf O Hf Na O O N O N O O O Na O Na O N O N O O O Na O Na O N O N O O O Na O Na O N O N O Na O Na O O O N O N O Na O Na O O O N O N O Na O Na O O O N O N O Na O O Na O O N O N O Na O O Na O O N O N O O Na O", "substrate_atoms": 96, "positions_from_the_learned_potential_A": [[4.28, 10.66, 7.52], [0.53, 0.67, 6.72], [1.38, 4.96, 7.43], [2.39, 6.56, 6.86], [2.56, 3.29, 7.51], [0.1, 3.3, 7.63], [2.68, 9.3, 7.8], [0.12, 8.84, 7.66], [4.64, 5.66, 8.07], [3.68, 7.47, 8.11], [3.07, 0.69, 8.44], [1.3, 1.78, 8.21], [3.85, 3.84, 9.1], [2.06, 5.07, 9.26], [1.35, 9.25, 9.41], [0.37, 11.08, 9.2], [0.03, 7.66, 9.87], [2.56, 7.58, 9.89], [0.06, 2.3, 9.97], [2.56, 2.43, 10.14], [3.1, 10.03, 10.4], [3.75, 0.72, 10.46], [4.47, 5.0, 10.74], [1.21, 6.14, 10.8], [3.83, 8.39, 11.49], [0.64, 9.46, 11.48], [1.23, 2.57, 11.81], [1.88, 4.49, 11.92], [2.51, 0.84, 12.12], [5.02, 0.79, 12.23], [2.51, 6.88, 12.34], [5.02, 6.82, 12.45], [4.37, 3.17, 12.66], [3.75, 5.11, 12.74], [3.18, 9.52, 13.04], [1.29, 10.56, 13.07], [3.75, 1.52, 13.81], [1.86, 2.56, 13.83], [1.29, 6.97, 14.13], [0.66, 8.91, 14.21], [0.01, 5.26, 14.43], [2.53, 5.2, 14.54], [0.01, 0.05, 14.65], [2.53, 11.24, 14.76], [3.18, 7.59, 14.97], [3.81, 9.52, 15.05], [4.37, 2.69, 15.35], [1.23, 3.73, 15.38], [3.81, 5.94, 16.12], [0.66, 6.98, 16.14], [1.23, 0.14, 16.44], [1.86, 2.08, 16.52], [2.51, 9.67, 16.74], [5.02, 9.62, 16.85], [2.51, 4.47, 16.96], [5.02, 4.41, 17.07], [4.37, 0.75, 17.28], [3.75, 2.69, 17.36], [3.18, 7.11, 17.66], [1.29, 8.15, 17.69], [3.75, 10.35, 18.43], [1.86, 0.14, 18.45], [1.29, 4.56, 18.75], [0.66, 6.49, 18.83], [0.01, 2.84, 19.05], [2.53, 2.78, 19.16], [0.01, 8.88, 19.27], [2.54, 8.81, 19.38], [3.15, 5.19, 19.6], [3.81, 7.1, 19.69], [4.4, 0.19, 20.01], [1.21, 1.28, 20.0], [3.81, 3.54, 20.73], [0.56, 4.66, 20.74], [1.29, 8.96, 21.07], [1.94, 10.88, 21.09], [2.5, 7.25, 21.38], [5.0, 7.34, 21.51], [2.48, 2.07, 21.59], [5.01, 2.0, 21.6], [4.66, 9.8, 22.34], [3.71, 0.39, 22.08], [2.95, 4.56, 22.28], [1.21, 5.77, 22.37], [3.77, 7.91, 23.21], [1.98, 8.99, 23.11], [1.35, 2.2, 23.33], [0.35, 4.0, 23.34], [4.92, 0.83, 23.81], [2.36, 0.39, 23.65], [4.96, 6.38, 23.83], [2.5, 6.39, 23.98], [2.55, 3.11, 24.68], [3.68, 4.69, 24.21], [4.6, 8.86, 24.82], [0.81, 10.3, 24.13], [4.15, 4.79, 44.38], [1.99, 5.76, 44.48], [0.08, 2.67, 44.2], [1.5, 6.43, 43.54], [0.26, 6.64, 43.52], [4.29, 1.96, 43.56], [3.12, 1.85, 43.96], [2.22, 6.88, 42.63], [4.67, 1.41, 42.5], [4.12, 8.35, 42.4], [3.37, 4.2, 42.28], [1.61, 2.63, 42.39], [1.01, 9.65, 42.41], [4.11, 4.47, 41.31], [0.31, 4.45, 41.43], [1.62, 9.99, 41.39], [2.87, 10.0, 41.38], [3.59, 4.79, 40.22], [1.0, 10.33, 40.35], [1.64, 6.11, 40.35], [4.79, 7.51, 40.32], [4.16, 0.45, 40.41], [2.31, 1.89, 40.31], [4.17, 7.75, 39.26], [2.92, 7.78, 39.27], [1.67, 2.13, 39.27], [0.42, 2.16, 39.29], [4.8, 7.98, 38.21], [2.28, 2.35, 38.21], [1.64, 9.46, 38.22], [0.99, 5.33, 38.23], [4.16, 3.84, 38.22], [3.51, 10.95, 38.23], [1.62, 5.54, 37.16], [2.89, 5.54, 37.16], [4.14, 11.17, 37.16], [0.37, 11.16, 37.16], [4.16, 7.24, 36.11], [0.99, 5.76, 36.09], [1.64, 1.61, 36.11], [3.51, 0.13, 36.09], [2.28, 8.72, 36.12], [4.8, 3.1, 36.12], [1.65, 8.93, 35.05], [0.39, 8.93, 35.05], [4.17, 3.31, 35.05], [2.91, 3.31, 35.05], [4.16, 10.64, 34.0], [2.28, 9.15, 33.99], [1.64, 5.01, 34.0], [4.8, 3.52, 33.99], [3.51, 6.5, 34.01], [0.99, 0.88, 34.01], [4.14, 6.71, 32.94], [0.37, 6.71, 32.94], [1.62, 1.09, 32.94], [2.89, 1.09, 32.94], [1.64, 8.41, 31.89], [3.51, 6.93, 31.87], [4.16, 2.79, 31.89], [0.99, 1.3, 31.87], [4.8, 9.9, 31.9], [2.28, 4.27, 31.9], [4.22, 10.02, 30.8], [2.97, 9.98, 30.75], [1.64, 4.45, 30.83], [0.39, 4.42, 30.85], [1.72, 0.5, 29.88], [4.88, 10.19, 29.75], [1.06, 7.42, 29.8], [4.09, 6.09, 29.92], [2.25, 4.65, 29.77], [3.72, 1.77, 29.71], [1.58, 7.65, 28.7], [2.82, 7.66, 28.57], [4.35, 2.07, 28.67], [0.56, 2.11, 28.7], [4.09, 9.28, 27.42], [2.23, 10.75, 27.82], [0.85, 7.88, 27.69], [1.78, 3.21, 27.01], [4.74, 5.08, 28.04], [3.76, 2.32, 27.6], [1.7, 10.56, 26.74], [0.63, 11.12, 26.37], [4.37, 4.98, 26.9], [3.21, 5.27, 26.5], [2.23, 9.77, 25.89], [1.15, 7.21, 25.54], [0.13, 4.56, 25.99]], "relaxed_positions_A": [[4.28, 10.66, 7.52], [0.53, 0.67, 6.72], [1.38, 4.96, 7.43], [2.39, 6.56, 6.86], [2.56, 3.29, 7.51], [0.1, 3.3, 7.63], [2.68, 9.3, 7.8], [0.12, 8.84, 7.66], [4.64, 5.66, 8.07], [3.68, 7.47, 8.11], [3.07, 0.69, 8.44], [1.3, 1.78, 8.21], [3.85, 3.84, 9.1], [2.06, 5.07, 9.26], [1.35, 9.25, 9.41], [0.37, 11.08, 9.2], [0.03, 7.66, 9.87], [2.56, 7.58, 9.89], [0.06, 2.3, 9.97], [2.56, 2.43, 10.14], [3.1, 10.03, 10.4], [3.75, 0.72, 10.46], [4.47, 5.0, 10.74], [1.21, 6.14, 10.8], [3.83, 8.39, 11.49], [0.64, 9.46, 11.48], [1.23, 2.57, 11.81], [1.88, 4.49, 11.92], [2.51, 0.84, 12.12], [5.02, 0.79, 12.23], [2.51, 6.88, 12.34], [5.02, 6.82, 12.45], [4.37, 3.17, 12.66], [3.75, 5.11, 12.74], [3.18, 9.52, 13.04], [1.29, 10.56, 13.07], [3.75, 1.52, 13.81], [1.86, 2.56, 13.83], [1.29, 6.97, 14.13], [0.66, 8.91, 14.21], [0.01, 5.26, 14.43], [2.53, 5.2, 14.54], [0.01, 0.05, 14.65], [2.53, 11.24, 14.76], [3.18, 7.59, 14.97], [3.81, 9.52, 15.05], [4.37, 2.69, 15.35], [1.23, 3.73, 15.38], [3.81, 5.94, 16.12], [0.66, 6.98, 16.14], [1.23, 0.14, 16.44], [1.86, 2.08, 16.52], [2.51, 9.67, 16.74], [5.02, 9.62, 16.85], [2.51, 4.47, 16.96], [5.02, 4.41, 17.07], [4.37, 0.75, 17.28], [3.75, 2.69, 17.36], [3.18, 7.11, 17.66], [1.29, 8.15, 17.69], [3.75, 10.35, 18.43], [1.86, 0.14, 18.45], [1.29, 4.56, 18.75], [0.66, 6.49, 18.83], [0.01, 2.84, 19.05], [2.53, 2.78, 19.16], [0.01, 8.88, 19.27], [2.54, 8.81, 19.38], [3.15, 5.18, 19.59], [3.81, 7.1, 19.68], [4.39, 0.19, 20.01], [1.21, 1.28, 19.99], [3.81, 3.54, 20.73], [0.56, 4.66, 20.74], [1.28, 8.95, 21.06], [1.92, 10.88, 21.1], [2.5, 7.24, 21.37], [4.99, 7.34, 21.51], [2.48, 2.07, 21.58], [5.01, 2.0, 21.59], [4.65, 9.8, 22.34], [3.7, 0.39, 22.07], [2.94, 4.56, 22.28], [1.2, 5.77, 22.37], [3.76, 7.91, 23.21], [1.97, 8.98, 23.1], [1.33, 2.21, 23.32], [0.33, 3.99, 23.32], [4.9, 0.83, 23.8], [2.35, 0.4, 23.65], [4.95, 6.37, 23.85], [2.49, 6.39, 23.98], [2.53, 3.11, 24.68], [3.67, 4.69, 24.2], [4.59, 8.87, 24.83], [0.8, 10.31, 24.11], [4.17, 4.79, 44.38], [2.02, 5.76, 44.47], [0.11, 2.67, 44.2], [1.53, 6.43, 43.54], [0.29, 6.64, 43.52], [4.32, 1.96, 43.56], [3.15, 1.85, 43.96], [2.25, 6.88, 42.62], [4.7, 1.41, 42.49], [4.15, 8.35, 42.39], [3.4, 4.2, 42.27], [1.64, 2.63, 42.38], [1.03, 9.65, 42.4], [4.13, 4.47, 41.3], [0.34, 4.45, 41.43], [1.64, 9.99, 41.38], [2.9, 10.0, 41.37], [3.62, 4.79, 40.21], [1.03, 10.33, 40.34], [1.67, 6.11, 40.35], [4.82, 7.51, 40.31], [4.19, 0.45, 40.4], [2.34, 1.89, 40.31], [4.2, 7.75, 39.26], [2.95, 7.78, 39.26], [1.69, 2.13, 39.27], [0.44, 2.16, 39.29], [4.83, 7.98, 38.2], [2.31, 2.35, 38.2], [1.67, 9.46, 38.21], [1.02, 5.33, 38.23], [4.18, 3.84, 38.21], [3.54, 10.95, 38.23], [1.65, 5.54, 37.16], [2.91, 5.54, 37.16], [4.17, 11.17, 37.16], [0.4, 11.16, 37.16], [4.18, 7.24, 36.1], [1.02, 5.76, 36.09], [1.67, 1.61, 36.1], [3.54, 0.13, 36.09], [2.31, 8.72, 36.11], [4.83, 3.1, 36.11], [1.68, 8.93, 35.05], [0.42, 8.93, 35.04], [4.2, 3.31, 35.05], [2.94, 3.31, 35.04], [4.18, 10.64, 33.99], [2.31, 9.15, 33.98], [1.67, 5.01, 33.99], [4.83, 3.52, 33.98], [3.54, 6.5, 34.01], [1.02, 0.88, 34.01], [4.17, 6.71, 32.94], [0.4, 6.71, 32.94], [1.65, 1.09, 32.94], [2.91, 1.09, 32.94], [1.67, 8.41, 31.89], [3.54, 6.93, 31.87], [4.18, 2.79, 31.89], [1.02, 1.3, 31.87], [4.83, 9.9, 31.89], [2.31, 4.27, 31.89], [4.24, 10.03, 30.79], [2.99, 9.99, 30.74], [1.66, 4.47, 30.83], [0.41, 4.45, 30.86], [1.75, 0.5, 29.86], [4.91, 10.19, 29.74], [1.07, 7.42, 29.82], [4.11, 6.11, 29.88], [2.26, 4.68, 29.76], [3.73, 1.77, 29.73], [1.59, 7.65, 28.71], [2.83, 7.68, 28.57], [4.37, 2.08, 28.69], [0.58, 2.14, 28.73], [4.1, 9.25, 27.32], [2.26, 10.74, 27.79], [0.85, 7.86, 27.71], [1.77, 3.11, 26.94], [4.79, 5.07, 28.02], [3.77, 2.33, 27.63], [1.72, 10.57, 26.71], [0.67, 11.18, 26.34], [4.4, 4.95, 26.89], [3.23, 5.28, 26.5], [2.2, 9.74, 25.88], [1.16, 7.24, 25.53], [0.12, 4.48, 25.97]], "largest_force_eV_per_A": 0.241}, "notes_on_the_results": {"warnings": ["NaNO₃'s bare levels, and so the dipole, are those of its partly filled plane, and may be far from a real surface's. So may the line-up, where the crystals hardly bond.", "The joined cell has rearranged, moving an atom of O in NaNO₃ by 1.8 Å, and another search could end elsewhere.", "Alone, the slab of NaNO₃ has rearranged, moving an atom of O by 2.0 Å, much as in the joined cell. Its bare levels are that slab's, and the work is measured against it."]}, "run_times": ["structure search with the learned potential PET-MAD and D3 (186 atoms): 725 s on 16 vCPUs (AMD EPYC).", "r²SCAN+rVV10 potentials and edges of a bulk crystal in our DFT code, 2 runs (10 to 24 atoms): 6 to 12 s each on 16 vCPUs (AMD EPYC, Intel Xeon).", "HSE06 band edges of a bulk crystal in our DFT code (24 atoms): 25 s on 60 vCPUs (AMD EPYC).", "HSE06 band edges of a bulk crystal in our DFT code (10 atoms): 7 s on 16 vCPUs (AMD EPYC).", "r²SCAN+rVV10 relaxation of a slab in our DFT code, 3 runs (90 to 186 atoms): 122 to 1,328 s each on 16 vCPUs (AMD EPYC, Intel Xeon).", "r²SCAN+rVV10 single point of a slab in our DFT code, 3 runs (90 to 186 atoms): 20 to 168 s each on 16 vCPUs (AMD EPYC, Intel Xeon)."]}